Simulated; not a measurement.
{"material": "P6₃/mmc MoTe₂(0001) on Cmcm Al₂TiO₅(010)", "family": "junctions of semiconductors and insulators", "design": {"substrate": "Al2TiO5", "film": "MoTe2", "fit": 1}, "method": "One abrupt interface between two stoichiometric slabs in vacuum, at 0 K, with the film strained to the substrate. Indices are on the axes of each space group's standard setting. Each crystal was relaxed beforehand in r²SCAN+rVV10 in VASP. The learned potential PET-MAD ranked its faces and endings, and with D3 chose the arrangement, and but for magnetic metals and some other magnets set the film's thinning and inner displacements and each slab's far face, which DFT holds as they are. r²SCAN+rVV10 in our DFT code (PAW, 480 eV, dipole correction) relaxed up to 6 Å on each side of the interface, and the same atoms of each slab alone, for up to three pairs of endings. The values are those of the pair with the highest work of separation less the cost of its two cuts, which is the potential's less what the bare slabs gain in DFT. Band edges are those of the unstrained bulk crystals in HSE06, plus any spin–orbit shift from r²SCAN in VASP, lined up by the atoms' potentials in each slab's middle, and followed to the interface along any field there.", "check_against_measurements": {"summary": "The valence offsets were compared with published measurements on 103 pairs, whatever face was measured, and the conduction offsets on 40, many of them derived from measured gaps. They were 0.91 and 0.93 eV off (root mean square). Half of the valence offsets were within 0.38 eV, but 19 missed by over 1 eV, and the worst by 3.9 eV. Sorted afterwards, those with a face that is said to be made neutral by a partly filled plane, or with a warning of a field, did no better than predicting no change, and those with a gap of over 6 eV were about 1.2 eV off. The work and the dipole are unchecked. About a fifth of the library was added after this comparison: most of its magnets, ordered alloys and semimetals, every crystal of over 24 atoms, and those with Pr, Nd or a noble gas.", "properties": {"valence offset": {"bar": "missed, with a mean error in a change of 0.92 eV, against a bar of 0.35 and 1.76 for predicting no change", "least_change_taken_as_resolved": "0.95 eV"}, "conduction offset": {"bar": "missed, with a mean error in a change of 0.70 eV, against a bar of 0.35 and 1.42 for predicting no change", "least_change_taken_as_resolved": "0.95 eV"}}}, "known_limit": "Our DFT code often warns that a k-mesh, which is shifted off Γ, lacks the crystal's symmetry. For 107 bulk crystals with that warning, the HSE06 gaps were within 0.1 eV of VASP's. Its effect on the slabs is untested.", "warnings": ["Nothing tests how far the two crystals would react in time, or whether this interface could be grown. Other faces, endings or oxygen contents can give very different values."], "substrate": {"formula": "Al2TiO5", "space_group": "Cmcm", "lattice_lengths_A": [3.59, 9.327, 9.641], "face": "(010)", "cells_in_the_ending": 1, "outer_planes_before_relaxing": "O₂, Al₂ at 0.9 Å, TiO₂ at 1.3 Å, O₂ at 1.9 Å", "on_the_relaxed_bare_face": "each element's outermost atom lies at a depth of 0.0 Å for O, 1.0 Å for Ti and 1.1 Å for Al", "hse06_gap_eV": 4.72, "r2scan_rvv10_gap_without_spin_orbit_coupling_eV": 3.43, "spin_orbit_coupling_included": false, "bare_ionisation_energy_eV": 9.02, "bare_electron_affinity_eV": 4.3}, "film": {"formula": "MoTe2", "space_group": "P6_3/mmc", "lattice_lengths_A": [3.546, 3.546, 14.239], "face": "(0001)", "cells_in_the_ending": 1, "outer_planes_before_relaxing": "Te, Mo at 1.8 Å", "on_the_relaxed_bare_face": "each element's outermost atom lies at a depth of 0.0 Å for Te and 1.8 Å for Mo", "note": "The lattice lengths are the unstrained crystal's, and the bare levels the strained film's.", "hse06_gap_eV": 1.21, "r2scan_rvv10_gap_without_spin_orbit_coupling_eV": 0.9, "spin_orbit_coupling_included": true, "bare_ionisation_energy_eV": 5.23, "bare_electron_affinity_eV": 4.02}, "fit": "6 cells of MoTe₂(0001) on 2 of Al₂TiO₅(010), with [11-20] along [100], in 69.2 Å² and 200 atoms; the film is strained by +4.7% and +1.2% in the plane and −1.8% along its normal", "values": {"valence_offset_eV": 3.56, "conduction_offset_eV": 0.04, "work_of_separation_J_per_m2": 0.37, "shortest_distance_across_A": 3.09, "interface_dipole_eV": -0.23, "alignment": "between types I and II, as the two conduction edges are nearly level"}, "standard_errors": {}, "definitions": {"valence_offset_eV": "The film's valence edge less the substrate's.", "conduction_offset_eV": "The film's conduction edge less the substrate's.", "work_of_separation_J_per_m2": "The energy to part the interface into two relaxed slabs, with the film still strained.", "shortest_distance_across_A": "The shortest distance between an atom of the substrate and one of the film.", "interface_dipole_eV": "How far joining raises the film's levels against the substrate's, from where a common vacuum level puts them."}, "search": ["the learned potential PET-MAD, with D3's dispersion, relaxed 32 placings, and has a work of separation of 0.50 J/m² for this one", "Al₂TiO₅ ends, before relaxing and in one cell of its face, in O₂, Al₂ at 0.9 Å, TiO₂ at 1.3 Å, O₂ at 1.9 Å", "MoTe₂ ends, before relaxing and in one cell of its face, in Te, Mo at 1.8 Å"], "other_endings": [], "bonding": "shortest distance across 3.09 Å (Te–O, the film's atom first); contacts within 1.17 times their covalent radii and 0.7 Å of both atoms' shortest: none", "structure": {"cell_A": [[3.59, 0.0, 0.0], [0.0, 19.282, 0.0], [0.0, 0.0, 60.48]], "symbols": "O O Al Al Ti O O O O O O Ti Al Al O O O O Al Al Ti O O O O O O Ti Al Al O O O O Al Al Ti O O O O O O Ti Al Al O O O O Al Al Ti O O O O O O Ti Al Al O O O O Al Al Ti O O O O O O Ti Al Al O O O O Al Al Ti O O O O O O Ti Al Al O O O O Al Al Ti O O O O O O Ti Al Al O O O O Al Al Ti O O O O O O Ti Al Al O O Te Mo Te Te Mo Te Te Mo Te Te Mo Te Te Mo Te Te Mo Te Te Mo Te Te Mo Te Te Mo Te Te Mo Te Te Mo Te Te Mo Te Te Mo Te Te Mo Te Te Mo Te Te Mo Te Te Mo Te Te Mo Te Te Mo Te Te Mo Te Te Mo Te Te Mo Te Te Mo Te Te Mo Te", "substrate_atoms": 128, "positions_from_the_learned_potential_A": [[3.59, 3.85, 7.89], [3.59, 0.97, 7.89], [3.59, 9.21, 8.97], [3.59, 5.26, 8.96], [3.59, 2.41, 8.91], [1.79, 5.52, 9.16], [1.79, 8.95, 9.16], [3.59, 7.23, 9.61], [1.79, 2.41, 9.85], [3.59, 4.2, 10.47], [3.59, 0.62, 10.47], [1.79, 7.23, 10.43], [1.79, 0.65, 10.84], [1.79, 4.17, 10.84], [1.79, 5.93, 11.7], [1.79, 8.53, 11.7], [1.79, 3.68, 12.58], [1.79, 1.14, 12.58], [1.8, 9.1, 13.45], [1.8, 5.36, 13.45], [1.8, 2.41, 13.87], [0.0, 5.46, 13.89], [0.0, 9.0, 13.89], [1.8, 7.23, 14.33], [0.0, 2.41, 14.62], [1.8, 4.18, 15.06], [1.8, 0.64, 15.06], [0.0, 7.23, 15.08], [0.0, 0.54, 15.49], [0.0, 4.28, 15.49], [0.0, 5.95, 16.39], [0.0, 8.51, 16.39], [3.59, 3.69, 17.22], [3.59, 1.13, 17.22], [3.59, 9.1, 18.11], [3.59, 5.36, 18.11], [0.0, 2.41, 18.53], [1.8, 5.46, 18.55], [1.8, 9.0, 18.55], [0.0, 7.23, 18.99], [1.8, 2.41, 19.28], [3.59, 4.18, 19.72], [3.59, 0.64, 19.72], [1.8, 7.23, 19.74], [1.8, 0.54, 20.16], [1.8, 4.28, 20.16], [1.8, 5.95, 21.04], [1.79, 8.51, 21.04], [1.8, 3.71, 21.93], [1.79, 1.11, 21.93], [1.79, 9.01, 22.76], [1.79, 5.46, 22.76], [1.8, 2.41, 23.19], [3.59, 5.44, 23.18], [3.59, 9.03, 23.17], [1.8, 7.23, 23.74], [0.0, 2.4, 24.0], [1.8, 4.12, 24.51], [1.8, 0.69, 24.48], [3.59, 7.23, 24.63], [0.0, 0.46, 24.65], [0.0, 4.36, 24.69], [0.0, 5.83, 25.73], [3.59, 8.64, 25.72], [3.59, 13.49, 7.89], [3.59, 10.61, 7.89], [3.59, 18.85, 8.97], [3.59, 14.9, 8.96], [3.59, 12.05, 8.91], [1.79, 15.16, 9.16], [1.79, 18.59, 9.16], [3.59, 16.88, 9.61], [1.79, 12.05, 9.85], [3.59, 13.85, 10.47], [3.59, 10.26, 10.47], [1.79, 16.87, 10.43], [1.79, 10.29, 10.84], [1.79, 13.81, 10.84], [1.79, 15.57, 11.7], [1.79, 18.17, 11.7], [1.79, 13.32, 12.58], [1.79, 10.78, 12.58], [1.8, 18.74, 13.45], [1.8, 15.0, 13.45], [1.8, 12.05, 13.87], [0.0, 15.1, 13.89], [0.0, 18.64, 13.89], [1.8, 16.87, 14.33], [0.0, 12.05, 14.62], [1.8, 13.82, 15.06], [1.8, 10.28, 15.06], [0.0, 16.87, 15.08], [0.0, 10.18, 15.49], [0.0, 13.92, 15.49], [0.0, 15.59, 16.39], [0.0, 18.15, 16.39], [3.59, 13.33, 17.22], [3.59, 10.77, 17.22], [3.59, 18.74, 18.11], [3.59, 15.0, 18.11], [0.0, 12.05, 18.53], [1.8, 15.1, 18.55], [1.8, 18.64, 18.55], [0.0, 16.87, 18.99], [1.8, 12.05, 19.28], [3.59, 13.82, 19.72], [3.59, 10.28, 19.72], [1.8, 16.87, 19.74], [1.8, 10.18, 20.16], [1.8, 13.92, 20.16], [1.8, 15.6, 21.04], [1.79, 18.15, 21.04], [1.79, 13.36, 21.93], [1.79, 10.75, 21.93], [1.8, 18.64, 22.76], [1.8, 15.1, 22.76], [1.8, 12.05, 23.19], [0.0, 15.1, 23.16], [0.0, 18.65, 23.16], [1.8, 16.87, 23.76], [0.0, 12.06, 24.0], [1.8, 13.77, 24.49], [1.79, 10.35, 24.5], [0.0, 16.87, 24.64], [0.0, 10.1, 24.68], [0.0, 14.01, 24.65], [0.0, 15.45, 25.72], [0.0, 18.3, 25.72], [1.77, 11.61, 52.59], [3.56, 10.52, 50.83], [1.77, 11.61, 49.07], [3.55, 10.48, 45.7], [1.76, 11.57, 43.94], [3.55, 10.48, 42.18], [1.76, 11.57, 38.72], [3.56, 10.49, 36.96], [1.76, 11.57, 35.19], [3.56, 10.41, 31.76], [1.76, 11.55, 30.04], [3.56, 10.5, 28.25], [3.56, 8.39, 52.59], [1.77, 7.31, 50.83], [3.56, 8.39, 49.07], [1.76, 7.27, 45.7], [3.55, 8.35, 43.94], [1.76, 7.27, 42.18], [3.56, 8.36, 38.72], [1.76, 7.27, 36.96], [3.56, 8.36, 35.19], [1.77, 7.21, 31.69], [3.56, 8.32, 29.94], [1.77, 7.21, 28.2], [1.77, 5.18, 52.59], [3.56, 4.1, 50.83], [1.77, 5.18, 49.07], [3.55, 4.06, 45.7], [1.76, 5.14, 43.94], [3.55, 4.06, 42.18], [1.76, 5.14, 38.72], [3.56, 4.06, 36.96], [1.76, 5.14, 35.19], [3.56, 4.03, 31.72], [1.76, 5.06, 29.94], [3.56, 3.92, 28.21], [3.56, 1.97, 52.59], [1.77, 0.88, 50.83], [3.56, 1.97, 49.07], [1.76, 0.84, 45.7], [3.55, 1.93, 43.94], [1.76, 0.84, 42.18], [3.56, 1.93, 38.72], [1.76, 0.85, 36.96], [3.56, 1.93, 35.19], [1.76, 0.83, 31.85], [3.56, 1.85, 30.04], [1.76, 0.72, 28.31], [1.77, 18.03, 52.59], [3.56, 16.95, 50.83], [1.77, 18.03, 49.07], [3.55, 16.91, 45.7], [1.76, 17.99, 43.94], [3.55, 16.91, 42.18], [1.76, 18.0, 38.72], [3.56, 16.92, 36.96], [1.76, 18.0, 35.19], [3.56, 16.84, 31.89], [1.76, 17.96, 30.16], [3.56, 16.86, 28.44], [3.56, 14.82, 52.59], [1.77, 13.74, 50.83], [3.56, 14.82, 49.07], [1.76, 13.7, 45.7], [3.55, 14.78, 43.94], [1.76, 13.7, 42.18], [3.56, 14.78, 38.72], [1.76, 13.7, 36.96], [3.56, 14.78, 35.19], [1.76, 13.61, 31.86], [3.55, 14.7, 30.12], [1.76, 13.7, 28.32]], "relaxed_positions_A": [[3.59, 3.85, 7.89], [3.59, 0.97, 7.89], [3.59, 9.21, 8.97], [3.59, 5.26, 8.96], [3.59, 2.41, 8.91], [1.79, 5.52, 9.16], [1.79, 8.95, 9.16], [3.59, 7.23, 9.61], [1.79, 2.41, 9.85], [3.59, 4.2, 10.47], [3.59, 0.62, 10.47], [1.79, 7.23, 10.43], [1.79, 0.65, 10.84], [1.79, 4.17, 10.84], [1.79, 5.93, 11.7], [1.79, 8.53, 11.7], [1.79, 3.68, 12.58], [1.79, 1.14, 12.58], [1.8, 9.1, 13.45], [1.8, 5.36, 13.45], [1.8, 2.41, 13.87], [0.0, 5.46, 13.89], [0.0, 9.0, 13.89], [1.8, 7.23, 14.33], [0.0, 2.41, 14.62], [1.8, 4.18, 15.06], [1.8, 0.64, 15.06], [0.0, 7.23, 15.08], [0.0, 0.54, 15.49], [0.0, 4.28, 15.49], [0.0, 5.95, 16.39], [0.0, 8.51, 16.39], [3.59, 3.69, 17.22], [3.59, 1.13, 17.22], [3.59, 9.1, 18.11], [3.59, 5.36, 18.11], [0.0, 2.41, 18.53], [1.8, 5.46, 18.55], [1.8, 9.0, 18.55], [0.0, 7.23, 18.99], [1.8, 2.41, 19.28], [3.59, 4.18, 19.72], [3.59, 0.64, 19.72], [1.8, 7.23, 19.74], [1.8, 0.54, 20.16], [1.8, 4.28, 20.16], [1.79, 5.96, 21.04], [1.8, 8.51, 21.04], [1.8, 3.71, 21.91], [1.8, 1.12, 21.9], [1.79, 9.02, 22.77], [1.79, 5.44, 22.77], [1.8, 2.41, 23.2], [3.59, 5.41, 23.17], [3.59, 9.06, 23.16], [1.79, 7.23, 23.72], [0.0, 2.39, 24.0], [1.79, 4.11, 24.48], [1.8, 0.68, 24.43], [3.59, 7.23, 24.63], [0.0, 0.45, 24.66], [-0.0, 4.37, 24.71], [-0.0, 5.83, 25.72], [3.59, 8.63, 25.71], [3.59, 13.49, 7.89], [3.59, 10.61, 7.89], [3.59, 18.85, 8.97], [3.59, 14.9, 8.96], [3.59, 12.05, 8.91], [1.79, 15.16, 9.16], [1.79, 18.59, 9.16], [3.59, 16.88, 9.61], [1.79, 12.05, 9.85], [3.59, 13.85, 10.47], [3.59, 10.26, 10.47], [1.79, 16.87, 10.43], [1.79, 10.29, 10.84], [1.79, 13.81, 10.84], [1.79, 15.57, 11.7], [1.79, 18.17, 11.7], [1.79, 13.32, 12.58], [1.79, 10.78, 12.58], [1.8, 18.74, 13.45], [1.8, 15.0, 13.45], [1.8, 12.05, 13.87], [0.0, 15.1, 13.89], [0.0, 18.64, 13.89], [1.8, 16.87, 14.33], [0.0, 12.05, 14.62], [1.8, 13.82, 15.06], [1.8, 10.28, 15.06], [0.0, 16.87, 15.08], [0.0, 10.18, 15.49], [0.0, 13.92, 15.49], [0.0, 15.59, 16.39], [0.0, 18.15, 16.39], [3.59, 13.33, 17.22], [3.59, 10.77, 17.22], [3.59, 18.74, 18.11], [3.59, 15.0, 18.11], [0.0, 12.05, 18.53], [1.8, 15.1, 18.55], [1.8, 18.64, 18.55], [0.0, 16.87, 18.99], [1.8, 12.05, 19.28], [3.59, 13.82, 19.72], [3.59, 10.28, 19.72], [1.8, 16.87, 19.74], [1.8, 10.18, 20.16], [1.8, 13.92, 20.16], [1.8, 15.6, 21.04], [1.8, 18.15, 21.04], [1.8, 13.34, 21.9], [1.8, 10.76, 21.91], [1.8, 18.66, 22.76], [1.8, 15.09, 22.76], [1.8, 12.05, 23.19], [0.0, 15.07, 23.14], [0.0, 18.67, 23.14], [1.8, 16.87, 23.73], [0.0, 12.07, 24.0], [1.8, 13.79, 24.43], [1.8, 10.35, 24.47], [0.0, 16.87, 24.64], [-0.0, 10.1, 24.7], [0.0, 14.02, 24.66], [0.0, 15.46, 25.7], [0.0, 18.29, 25.7], [1.77, 11.57, 52.7], [3.56, 10.49, 50.94], [1.77, 11.57, 49.18], [3.56, 10.45, 45.81], [1.76, 11.53, 44.04], [3.55, 10.45, 42.28], [1.76, 11.53, 38.82], [3.56, 10.45, 37.06], [1.76, 11.54, 35.29], [3.56, 10.4, 31.8], [1.77, 11.53, 30.08], [3.56, 10.5, 28.3], [3.56, 8.36, 52.7], [1.77, 7.28, 50.94], [3.56, 8.36, 49.18], [1.76, 7.23, 45.81], [3.55, 8.32, 44.04], [1.76, 7.23, 42.28], [3.56, 8.32, 38.82], [1.76, 7.24, 37.06], [3.56, 8.32, 35.29], [1.77, 7.2, 31.74], [3.56, 8.31, 29.99], [1.77, 7.23, 28.24], [1.77, 5.14, 52.7], [3.56, 4.06, 50.94], [1.77, 5.14, 49.18], [3.56, 4.02, 45.81], [1.76, 5.1, 44.04], [3.55, 4.02, 42.28], [1.76, 5.11, 38.82], [3.56, 4.02, 37.06], [1.76, 5.11, 35.29], [3.56, 4.04, 31.75], [1.77, 5.07, 29.96], [3.56, 3.91, 28.25], [3.56, 1.93, 52.7], [1.77, 0.85, 50.94], [3.56, 1.93, 49.18], [1.76, 0.81, 45.81], [3.55, 1.89, 44.04], [1.76, 0.81, 42.28], [3.56, 1.89, 38.82], [1.76, 0.81, 37.06], [3.56, 1.89, 35.29], [1.76, 0.82, 31.88], [3.56, 1.85, 30.09], [1.76, 0.73, 28.35], [1.77, 18.0, 52.7], [3.56, 16.92, 50.94], [1.77, 18.0, 49.18], [3.56, 16.87, 45.81], [1.76, 17.96, 44.04], [3.55, 16.88, 42.28], [1.76, 17.96, 38.82], [3.56, 16.88, 37.06], [1.76, 17.96, 35.29], [3.56, 16.84, 31.93], [1.76, 17.95, 30.18], [3.56, 16.86, 28.46], [3.56, 14.78, 52.7], [1.77, 13.7, 50.94], [3.56, 14.78, 49.18], [1.76, 13.66, 45.81], [3.55, 14.75, 44.04], [1.76, 13.66, 42.28], [3.56, 14.75, 38.82], [1.76, 13.67, 37.06], [3.56, 14.75, 35.29], [1.76, 13.61, 31.89], [3.56, 14.72, 30.15], [1.76, 13.68, 28.36]], "largest_force_eV_per_A": 0.036}, "run_times": ["structure search with the learned potential PET-MAD and D3 (200 atoms): 489 s on 16 vCPUs (AMD EPYC).", "r²SCAN+rVV10 potentials and edges of a bulk crystal in our DFT code, 2 runs (6 to 16 atoms): 4 to 7 s each on 16 vCPUs (AMD EPYC).", "HSE06 band edges of a bulk crystal in our DFT code, 2 runs (6 to 16 atoms): 11 to 31 s each on 16 vCPUs (AMD EPYC, Intel Xeon).", "r²SCAN+rVV10 relaxation of a slab in our DFT code, 3 runs (72 to 200 atoms): 136 to 1,145 s each on 16 vCPUs (AMD EPYC, Intel Xeon).", "r²SCAN+rVV10 single point of a slab in our DFT code, 3 runs (72 to 200 atoms): 69 to 423 s each on 16 vCPUs (AMD EPYC, Intel Xeon)."]}